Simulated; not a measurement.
{"film": "amorphous In–Ga oxide (In:Ga = 1:5)", "defect": "an added N₂ molecule", "series": "N₂ molecules in amorphous In–Ga oxide (In:Ga = 1:5), from site to site", "method": "Plane-wave PAW DFT in our DFT code, at the one k-point (¼, ¼, ¼) and at the film's own fixed lattice. r²SCAN found the structures, with the middle of a smooth cutoff at 330 eV in the searches and then at 540 eV. HSE06, DD-PBE0 and HISS are single points at those structures, at 510 eV. DD-PBE0 has 1/ε∞ = 0.298 of exact exchange, by the film's calculated ε∞, and HISS is a double range-separated hybrid. An even number of electrons was relaxed without spin, and then tested for a lower magnetic state in r²SCAN, but not in the hybrids. \"HSE06, relaxed\" is no single point, but has each structure converged again in HSE06. At each charge DFT relaxed starting structures about the site. Where a first round of those gave a form of the wanted sort, with an even number of electrons, a learned potential proposed more. The lowest form of that sort was taken, which needn't be the lowest in the cell. Where hops were searched, it then settled, step by step, into any lower minimum that it reaches with its charge kept, either over less than 0.2 eV or, if that minimum is no hop away, by a way no higher than its lowest hop. The film wasn't annealed about it. Only whole, neutral N₂ was searched. The first starts lay within about 3.5 Å of the chosen O, and were followed wherever they relaxed to. No dispersion correction was added, which would lower a molecule's energy in the film. Its turning and rattling are treated as harmonic vibrations, which is crude in a wide void. A hop moves the defect by over 1.5 Å, or changes which anions are bonded to each other. It keeps its charge all the way, and in r²SCAN has a barrier back of at least 0.15 eV. Ways on which the charge leaves for a band weren't aimed at, and don't count. A hop may only cross the void that it's in, and leaving that can take several times as much, so the lowest doesn't show how mobile it is. It starts beside its cell's widest void, so the barriers to leaving that are probably higher than those between narrower places. A hop's barrier is r²SCAN's highest saddle over the start, with no zero-point energy or correction for images. Where it has several, those within 0.1 eV of that one were tested too, and some lower ones, as where its prefactor is large. Its rate adds the waiting time over any of them that lengthens the wait by a quarter or more in some method. An untested one may still be the slowest. A rate is along that one way, and counts no time in any minimum but the start. A hop's end may fall further. A single hop may be undone, so these aren't the activation energies of diffusion. Climbing-image nudged elastic bands (NEBs) ran towards the likeliest neighbouring minima. A saddle was sought at each hump, and any that converged was relaxed down both sides, until saddles, or NEBs with no hump, joined the two ends, or a few rounds had run. The lowest hops found are given, with each sort of end in turn. Rates are from harmonic transition-state theory with quantum modes and no thermal expansion, times Skodje and Truhlar's tunnelling factor for a parabolic barrier. A prefactor is one saddle's rate divided by exp(−barrier/kT), so it includes the zero-point energy, which the barrier leaves out. Every method's rate has r²SCAN's prefactor, in which any other mode within 15 cm⁻¹ of zero counts as 15. The modes are the whole cell's, at the lower cutoff. Structures and charges are r²SCAN's. A way that was still unjoined after a few rounds of NEBs was dropped, unless those put it under every joined hop, in which case more were run. In, Ga and Zn count as bonded to O, F or N within 2.65, 2.35 and 2.5 Å, and to Cl within 0.35 more. Two anions are bonded within 2.1 Å, or 2.3 with Cl. A metal's count of O leaves out an added O₂. Its bond to O is broken or made if it passes that length by 0.15 Å on both sides.", "film's_making": "The film is modelled by 8 cubic, periodic and stoichiometric cells of 180 atoms, with no surface and no hydrogen of their own. A learned potential cooled each from a melt, at 10 K/ps from 1,900 to 700 K, at no pressure. r²SCAN relaxed the cells to zero pressure, though a cube keeps a shear stress of about 1 GPa, and aged them: it put a vacancy (neutral, and +2) or a proton at each O, or a hydride beside each metal atom, relaxed, undid that and relaxed again, and kept any form that was over 0.04 eV lower with no O–O or metal–metal bond. A wider search can still find lower ones. A sputtered or ALD film isn't made so, and its structure may differ.", "known_errors": "At 14 sites of seven such defects in two compositions, r²SCAN's search was repeated with about twice the starts and paths. Two, of F and Cl in an O's place, found lower starts and hadn't ended. Of the others' 14 lowest barriers, eight stayed within 0.05 eV, and six fell, by 3 to 23%, so a lower hop is often missed. Converged again in cells four times as large, in r²SCAN at the lower cutoff, 13 barriers moved by 0.06 eV (root mean square; 4% of their mean), and one of them by about 20%. Another, which moves 26 atoms, didn't converge there. At the same structures, 94 r²SCAN barriers, none of them O₂'s, differed in VASP by 0.05 eV (root mean square; 4% of their mean), and the oxide ion's by 9%. Against the RPA at the same structures, 131 barriers of F, Cl, N₂ and the oxide ion differed by 8% in r²SCAN, 4% in HSE06, 5% in DD-PBE0 and 14% in HISS (root mean squares, over their mean of 1.3 eV). These defects' prefactors weren't tested, and nor was the harmonic approximation.", "lab_check": "We know of no measured barrier or rate that is surely this defect's, so these values are unchecked.", "cell": {"atoms": "In12 Ga60 O108", "side_Å": 13.06, "film's_density_g/cm³": 5.5}, "site": "cell 3, site 105, an O that was chosen beside its cell's widest void", "charges": [{"charge": "0", "start": {"it_is": "an N₂ molecule", "bonds": ["N–N at 1.093 Å"], "its_anions": [{"atom": "N", "its_metals_(and_how_many_O_each_has)": "none", "Bader_charge_e": -0.05}, {"atom": "N", "its_metals_(and_how_many_O_each_has)": "none", "Bader_charge_e": -0.03}]}, "search": "12 relaxations at neighbouring places, 16 NEBs and 18 saddles, some of which may be the same", "hops": [{"hop": "N₂ moves to another place", "its_move_Å": 3.55, "saddles_on_the_way": 2, "film's_change": {"furthest_move": "N by 3.78 Å", "move_over_0.5_Å": "2 N and 1 O", "bonds_made": "1 Ga–O"}, "saddle": {"its_unstable_mode_moves_most": "N", "bonds": ["N–N at 1.098 Å"], "its_anions": [{"atom": "N", "its_metals_(and_how_many_O_each_has)": "none", "Bader_charge_e": -0.02}, {"atom": "N", "its_metals_(and_how_many_O_each_has)": "none", "Bader_charge_e": -0.08}], "atoms_within_3.5_Å_of_the_moving_N_xyz": "N 0.00 0.00 0.00; N 1.08 0.16 0.14; O -0.52 2.30 -0.69; O -0.35 -2.38 -0.89; O 1.43 -1.59 1.58; O -1.46 0.09 2.23; Ga 0.93 1.78 -1.82; O 1.25 0.04 -2.44; Ga 0.12 -0.79 2.64; In -1.63 1.98 1.07; Ga 0.14 -1.47 -2.42; O 0.95 1.18 2.68; Ga 0.47 -3.15 0.78", "imaginary_wavenumber_cm⁻¹": 66}, "end": {"it_is": "an N₂ molecule", "bonds": ["N–N at 1.094 Å"], "its_anions": [{"atom": "N", "its_metals_(and_how_many_O_each_has)": "none", "Bader_charge_e": -0.02}, {"atom": "N", "its_metals_(and_how_many_O_each_has)": "none", "Bader_charge_e": -0.07}]}, "end_over_the_start_eV": {"r²SCAN": 1.13, "HSE06": 1.18, "DD-PBE0": 1.18, "HISS": 1.22, "HSE06, relaxed": 1.18}, "barrier_eV": {"r²SCAN": 1.29, "HSE06": 1.35, "DD-PBE0": 1.36, "HISS": 1.4, "HSE06, relaxed": 1.35}, "barrier's_range_across_methods": {"eV": 0.11, "percent_of_their_mean": 8}, "zero-point_change_eV": 0.0, "rates": {"100 °C": {"prefactor_THz": 1.5, "log10_of_the_rate_per_second": {"r²SCAN": -5.3, "HSE06": -6.0, "DD-PBE0": -6.1, "HISS": -6.7, "HSE06, relaxed": -6.1}, "range_in_decades": 1.4}, "250 °C": {"prefactor_THz": 1.5, "log10_of_the_rate_per_second": {"r²SCAN": -0.3, "HSE06": -0.8, "DD-PBE0": -0.9, "HISS": -1.3, "HSE06, relaxed": -0.8}, "range_in_decades": 1.0}, "400 °C": {"prefactor_THz": 1.5, "log10_of_the_rate_per_second": {"r²SCAN": 2.5, "HSE06": 2.1, "DD-PBE0": 2.0, "HISS": 1.7, "HSE06, relaxed": 2.1}, "range_in_decades": 0.8}}}], "barriers_of_the_other_hops_that_were_found,_in_r²SCAN_at_the_lower_cutoff_eV": [3.05, 3.52]}], "note_on_the_runs": "A run of rough relaxations has up to four, with the time of all and the steps of the longest.", "run_times": ["rough r²SCAN relaxations of a search, in our DFT code, 3 runs (182 atoms): 816 to 913 s each on 4 vCPUs (AMD EPYC, AMD EPYC 9755, Intel Xeon).", "rough r²SCAN bands, with their saddles and descents, in our DFT code, 16 runs (182 atoms): 518 to 6,209 s each on 4 vCPUs (AMD EPYC, AMD EPYC 9755, Intel Xeon).", "r²SCAN saddle search and single point, in our DFT code (182 atoms): 326 s on 8 vCPUs (AMD EPYC 9755).", "single points in HSE06, DD-PBE0, HISS, with the search for lower states, in our DFT code, 2 runs (182 atoms): 40 to 44 s each on one H100.", "HSE06 saddle search and single point, in our DFT code (182 atoms): 30 s on one H100.", "r²SCAN relaxation and single point, in our DFT code (182 atoms): 318 s on 8 vCPUs (AMD EPYC 9755).", "HSE06 relaxation and single point, in our DFT code (182 atoms): 25 s on one H100.", "the whole cell's rough r²SCAN force constants, by finite differences, in our DFT code, 2 runs (182 atoms): 255 to 274 s each on one H100."]}